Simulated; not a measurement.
{"series": "O replaced by S, on bare rutile TiO₂(110)", "what_changes": "the coverage", "about": "These values are gathered from the members' own records, and the series may have further members that aren't given here. A pair of members is compared in the methods that have both. The methods disagree on it if two put it in opposite orders, each by more than any stated margin, and it's otherwise too close to tell if one is within that margin. Signs are counted likewise. A percentage is null where the mean size is within the margin. Agreement between methods doesn't show that they're right.", "quantities": [{"quantity": "the mean energy of O(surface) + H₂S(g) → S(surface) + H₂O(g), in eV", "methods_and_checks": ["r²SCAN+rVV10, on the lowest structures that a search on learned potentials and DFT's relaxations found. A mean or a change counts from the starting surface. RPBE, rev-vdW-DF2 and HSE06 are single points on the r²SCAN+rVV10 structures and lattice, and of those only rev-vdW-DF2 has dispersion. The cell keeps the untreated lattice, so a modified layer can be strained. Energies have no zero-point, thermal or spin–orbit terms, and none is a barrier. These values haven't been checked against measurements."], "members": [{"member": "0.9 per nm², or 1/6 for each (1×1) cell of the unreconstructed face", "note": "The added atoms lie on the surface, and break none of its back bonds.", "r²SCAN+rVV10": 0.69, "RPBE": 0.79, "rev-vdW-DF2": 0.67, "HSE06": 0.7}, {"member": "1.7 per nm², or 1/3 for each (1×1) cell of the unreconstructed face", "note": "The added atoms lie on the surface, and break none of its back bonds.", "r²SCAN+rVV10": 0.68, "RPBE": 0.89, "rev-vdW-DF2": 0.67, "HSE06": 0.71}, {"member": "2.6 per nm², or 1/2 for each (1×1) cell of the unreconstructed face", "note": "The added atoms lie on the surface, and break none of its back bonds.", "r²SCAN+rVV10": 0.64, "RPBE": 0.84, "rev-vdW-DF2": 0.61, "HSE06": 0.68}, {"member": "3.5 per nm², or 2/3 for each (1×1) cell of the unreconstructed face", "note": "The added atoms lie on the surface, and break none of its back bonds.", "r²SCAN+rVV10": 0.61, "RPBE": 0.79, "rev-vdW-DF2": 0.58, "HSE06": 0.63}, {"member": "5.2 per nm², or 1 for each (1×1) cell of the unreconstructed face", "note": "The added atoms lie on the surface, and break none of its back bonds.", "r²SCAN+rVV10": 0.66, "RPBE": 0.86, "rev-vdW-DF2": 0.63, "HSE06": 0.68}, {"member": "7.8 per nm², or 3/2 for each (1×1) cell of the unreconstructed face", "note": "The added atoms lie on the surface, and break none of its back bonds.", "r²SCAN+rVV10": 0.66, "RPBE": 0.83, "rev-vdW-DF2": 0.61, "HSE06": 0.71}], "agreement": {"margin": 0.03, "all methods": {"on_each_member's_sign": {"agree": 6, "disagree": 0}, "on_each_pair's_order": {"agree": 2, "disagree": 3, "too_close_to_tell": 10}}, "RPBE against r²SCAN+rVV10": {"on_each_member's_sign": {"agree": 6, "disagree": 0}, "on_each_pair's_order": {"agree": 4, "disagree": 1, "too_close_to_tell": 10}, "mean_difference": 0.177, "mean_absolute_difference_as_percent_of_the_mean_size": 26.9, "mean_absolute_difference_in_changes_between_members_as_percent_of_their_mean_size": 126.9}, "rev-vdW-DF2 against r²SCAN+rVV10": {"on_each_member's_sign": {"agree": 6, "disagree": 0}, "on_each_pair's_order": {"agree": 5, "disagree": 0, "too_close_to_tell": 10}, "mean_difference": -0.0283, "mean_absolute_difference_as_percent_of_the_mean_size": 4.3, "mean_absolute_difference_in_changes_between_members_as_percent_of_their_mean_size": 44.2}, "HSE06 against r²SCAN+rVV10": {"on_each_member's_sign": {"agree": 6, "disagree": 0}, "on_each_pair's_order": {"agree": 4, "disagree": 0, "too_close_to_tell": 11}, "mean_difference": 0.0283, "mean_absolute_difference_as_percent_of_the_mean_size": 4.3, "mean_absolute_difference_in_changes_between_members_as_percent_of_their_mean_size": 51.9}}}, {"quantity": "the rise of the vacuum level over the slab's inside, in eV", "methods_and_checks": ["r²SCAN+rVV10, on the lowest structures that a search on learned potentials and DFT's relaxations found. A mean or a change counts from the starting surface. RPBE, rev-vdW-DF2 and HSE06 are single points on the r²SCAN+rVV10 structures and lattice, and of those only rev-vdW-DF2 has dispersion. The cell keeps the untreated lattice, so a modified layer can be strained. Energies have no zero-point, thermal or spin–orbit terms, and none is a barrier. These values haven't been checked against measurements."], "members": [{"member": "0.9 per nm², or 1/6 for each (1×1) cell of the unreconstructed face", "r²SCAN+rVV10": 0.14, "RPBE": 0.14, "rev-vdW-DF2": 0.1, "HSE06": 0.15}, {"member": "1.7 per nm², or 1/3 for each (1×1) cell of the unreconstructed face", "r²SCAN+rVV10": 0.2, "RPBE": 0.21, "rev-vdW-DF2": 0.16, "HSE06": 0.2}, {"member": "2.6 per nm², or 1/2 for each (1×1) cell of the unreconstructed face", "r²SCAN+rVV10": 0.29, "RPBE": 0.3, "rev-vdW-DF2": 0.23, "HSE06": 0.3}, {"member": "3.5 per nm², or 2/3 for each (1×1) cell of the unreconstructed face", "r²SCAN+rVV10": 0.39, "RPBE": 0.41, "rev-vdW-DF2": 0.32, "HSE06": 0.39}, {"member": "5.2 per nm², or 1 for each (1×1) cell of the unreconstructed face", "r²SCAN+rVV10": 0.5, "RPBE": 0.52, "rev-vdW-DF2": 0.4, "HSE06": 0.5}, {"member": "7.8 per nm², or 3/2 for each (1×1) cell of the unreconstructed face", "r²SCAN+rVV10": 0.61, "RPBE": 0.63, "rev-vdW-DF2": 0.47, "HSE06": 0.65}], "agreement": {"margin": 0.03, "all methods": {"on_each_member's_sign": {"agree": 6, "disagree": 0}, "on_each_pair's_order": {"agree": 15, "disagree": 0}}, "RPBE against r²SCAN+rVV10": {"on_each_member's_sign": {"agree": 6, "disagree": 0}, "on_each_pair's_order": {"agree": 15, "disagree": 0}, "mean_difference": 0.0133, "mean_absolute_difference_as_percent_of_the_mean_size": 3.8, "mean_absolute_difference_in_changes_between_members_as_percent_of_their_mean_size": 4.2}, "rev-vdW-DF2 against r²SCAN+rVV10": {"on_each_member's_sign": {"agree": 6, "disagree": 0}, "on_each_pair's_order": {"agree": 15, "disagree": 0}, "mean_difference": -0.075, "mean_absolute_difference_as_percent_of_the_mean_size": 21.1, "mean_absolute_difference_in_changes_between_members_as_percent_of_their_mean_size": 20.6}, "HSE06 against r²SCAN+rVV10": {"on_each_member's_sign": {"agree": 6, "disagree": 0}, "on_each_pair's_order": {"agree": 15, "disagree": 0}, "mean_difference": 0.01, "mean_absolute_difference_as_percent_of_the_mean_size": 2.8, "mean_absolute_difference_in_changes_between_members_as_percent_of_their_mean_size": 7.2}}}]}